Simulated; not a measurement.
{"formula": "CrRh3Ga2", "space_group": "P-3m1", "property": "magnetic ground state among collinear orders", "method": {"name": "r²SCAN", "program": "dft", "known_error": "On metals of V to Ni other than oxides and halides in our tests, it told rightly whether a magnet has a net moment or is an antiferromagnet in 82 of 96, made strong magnets' net moments 14% too large on average, and gave moments to 13 of 22 that have no magnetic order. Its competing phases and elements may have used any of our builds. Put on one zero, their energies agreed within 0.13 meV per atom in nine of ten, but about one magnetic run in fifty ended in another state."}, "notes": ["The moments are spins alone, and a site's is that within a sphere whose radius is about 0.4 of its atom's shortest bond.", "A label such as Rh1 counts that element's sites, in the structure's order.", "Plain r²SCAN's moments in the antiferromagnetic metals that we tested were about right where the measured ones are large, but 1 to 2 μB too high where those are about 2 μB or less. Plain r²SCAN also gives moments, small or large, to many metals that have no magnetic order."], "caution": "Some of these results are doubtful; see the notes after them.", "values": {"magnetic_order": "antiferromagnetic", "kind_of_order_is_decided_in_this_method": true, "net_moment_μB_per_formula_unit": 0.0, "site_moments_μB": {"Cr": [3.08, -3.08], "Rh1": [0.04, -0.04]}, "list_of_orders": [{"order": "spins opposed in 2/3 of the Cr–Cr pairs at 4.26 Å, none at 5.20 Å and 2/3 at 7.38 Å", "energy_meV_per_magnetic_atom": -23}, {"order": "the ground state's order (spins opposed in 2/3 of the Cr–Cr pairs at 4.26 Å, none at 5.20 Å and 1/3 at 7.38 Å)", "energy_meV_per_magnetic_atom": -21}, {"order": "parallel spins", "energy_meV_per_magnetic_atom": 0}, {"order": "spins opposed in 2/3 of the Cr–Cr pairs at 4.26 Å, all at 5.20 Å and 1/3 at 7.38 Å", "energy_meV_per_magnetic_atom": 58}]}, "structure": {"cell": {"a": 4.256, "c": 5.213}, "sites": [["Cr", "1a", 0, 0, 0], ["Rh", "1b", 0, 0, 0.5], ["Rh", "2d", "1/3", "2/3", 0.1774], ["Ga", "2d", "1/3", "2/3", 0.6817]], "relaxed_in": "r²SCAN", "starting_structure": "a guess, made by putting other elements into another crystal's structure, and relaxing or resizing it with learned potentials"}, "ground_state": {"method": "r²SCAN", "program": "dft", "energy_above_hull_meV_per_atom": 0}, "notes_on_the_results": {"notes": ["By their coarse meshes of k-points, the list's energies can be several meV off.", "Spins are opposed in 2/3 of the Cr–Cr pairs at 4.26 Å and in none at 5.21 Å. The spins form (110) layers 2.1 Å apart, two up and two down.", "This is the lowest state found from six collinear starts. The list's distances and energies, per Cr, are from rougher runs with fewer k-points, on the structure relaxed from parallel spins. With the two compared states relaxed and with the full k-points, this state lies 22 meV per Cr below parallel spins. The order that is lowest in the list ends 0.1 meV per Cr above this one. The list leaves out further states, from +62 up.", "By our own fit to the orders' energies, the couplings compete. So a non-collinear order, which this search leaves out, may be lower."]}}